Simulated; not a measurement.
{"material": "Cmcm InI(010) on P4₂/mnm MgTa₂O₆(100)", "family": "junctions of semiconductors and insulators", "design": {"substrate": "MgTa2O6", "film": "InI", "fit": 1}, "method": "One abrupt interface between two stoichiometric slabs in vacuum, at 0 K, with the film strained to the substrate. Each crystal was relaxed beforehand in r²SCAN+rVV10 in VASP. The learned potential PET-MAD ranked its faces and endings, and with D3 chose the arrangement, and but for a ferromagnet set the film's thinning and inner displacements and each slab's far face, which DFT holds as they are. r²SCAN+rVV10 in our DFT code (PAW, 480 eV, dipole correction) relaxed up to 6 Å on each side of the interface, and the same atoms of each slab alone, for up to three pairs of endings. The values are those of the pair with the highest work of separation less what its two cuts cost in the potential. Band edges are those of the unstrained bulk crystals in HSE06, plus any spin–orbit shift from r²SCAN in VASP, lined up by the atoms' potentials in each slab's middle, and followed to the interface along any field there.", "check_against_measurements": {"summary": "The valence offsets were compared with published measurements on 103 pairs, whatever face was measured, and the conduction offsets on 40, many of them derived from measured gaps. They were 0.91 and 0.93 eV off (root mean square). Half of the valence offsets were within 0.38 eV, but 19 missed by over 1 eV, and the worst by 3.9 eV. Sorted afterwards, those with a face that is said to be made neutral by a partly filled plane, or with a warning of a field, did no better than predicting no change, and those with a gap of over 6 eV were about 1.2 eV off. The work and the dipole are unchecked. About a fifth of the library was added after this comparison: most of its magnets, ordered alloys and semimetals, every crystal of over 24 atoms, and those with Pr, Nd or a noble gas.", "properties": {"valence offset": {"bar": "missed, with a mean error in a change of 0.92 eV, against a bar of 0.35 and 1.76 for predicting no change", "least_change_taken_as_resolved": "0.95 eV"}, "conduction offset": {"bar": "missed, with a mean error in a change of 0.70 eV, against a bar of 0.35 and 1.42 for predicting no change", "least_change_taken_as_resolved": "0.95 eV"}}}, "known_limit": "Our DFT code often warns that a k-mesh, which is shifted off Γ, lacks the crystal's symmetry. For 107 bulk crystals with that warning, the HSE06 gaps were within 0.1 eV of VASP's. Its effect on the slabs is untested.", "warnings": ["Nothing tests whether the two crystals would react, or whether this interface could be grown. Other faces, endings or oxygen contents can give very different values."], "caution": "Some of these results are doubtful; see the notes after them.", "substrate": {"formula": "MgTa2O6", "space_group": "P4_2/mnm", "lattice_lengths_A": [4.706, 4.706, 9.176], "face": "(100)", "cells_in_the_ending": 1, "outer_planes_before_relaxing": "O₃, MgTa₂ at 1.0 Å, O₃ at 1.9 Å, O₃ at 2.4 Å", "hse06_gap_eV": 4.44, "spin_orbit_coupling_included": true, "bare_ionisation_energy_eV": 9.03, "bare_electron_affinity_eV": 4.58}, "film": {"formula": "InI", "space_group": "Cmcm", "lattice_lengths_A": [4.852, 12.628, 4.711], "face": "(010)", "cells_in_the_ending": 1, "outer_planes_before_relaxing": "In, I at 0.6 Å", "hse06_gap_eV": 1.42, "spin_orbit_coupling_included": true, "bare_ionisation_energy_eV": 4.59, "bare_electron_affinity_eV": 3.17}, "fit": "2 cells of InI(010) on 1 of MgTa₂O₆(100), with [100] along [010], in 43.2 Å² and 104 atoms; the film is strained by −2.6% and −3.0% in the plane and +2.1% along its normal", "values": {"valence_offset_eV": 4.37, "conduction_offset_eV": 1.34, "work_of_separation_J_per_m2": 0.26, "shortest_distance_across_A": 2.85, "interface_dipole_eV": -0.07, "alignment": "staggered (type II), with the lower conduction edge in MgTa₂O₆ and the higher valence edge in InI"}, "standard_errors": {"valence_offset_eV": 0.2, "conduction_offset_eV": 0.2}, "definitions": {"valence_offset_eV": "The film's valence edge less the substrate's.", "conduction_offset_eV": "The film's conduction edge less the substrate's.", "work_of_separation_J_per_m2": "The energy to part the interface into two relaxed slabs, with the film still strained.", "shortest_distance_across_A": "The shortest distance between an atom of the substrate and one of the film.", "interface_dipole_eV": "How far joining raises the film's levels against the substrate's, from where a common vacuum level puts them.", "standard_errors": "Rough allowances for tied endings, a field in a slab or charge in r²SCAN's bands. They aren't statistical, and leave out the method's own error."}, "search": ["the learned potential PET-MAD, with D3's dispersion, relaxed 32 placings, and has a work of separation of 0.40 J/m² for this one", "MgTa₂O₆ ends, before relaxing and in one cell of its face, in O₃, MgTa₂ at 1.0 Å, O₃ at 1.9 Å, O₃ at 2.4 Å", "InI ends, before relaxing and in one cell of its face, in In, I at 0.6 Å"], "other_endings": [], "bonding": "shortest distance across 2.85 Å (In–O, the film's atom first); contacts within 1.17 times their covalent radii and 0.7 Å of both atoms' shortest: none", "structure": {"cell_A": [[4.706, 0.0, 0.0], [0.0, 9.176, 0.0], [0.0, 0.0, 57.6]], "symbols": "O O O Mg Ta Ta O O O O O O Mg Ta Ta O O O O O O Mg Ta Ta O O O O O O Mg Ta Ta O O O O O O Mg Ta Ta O O O O O O Mg Ta Ta O O O O O O Mg Ta Ta O O O O O O Mg Ta Ta O O O In I I In In I I In In I I In In I I In In I I In In I I In In I I In In I I In", "substrate_atoms": 72, "positions_from_the_learned_potential_A": [[2.82, 6.27, 6.64], [2.83, 2.91, 6.65], [3.13, 9.18, 6.78], [2.35, 4.59, 7.62], [2.46, 1.53, 7.75], [2.46, 7.65, 7.75], [1.21, 9.17, 8.37], [1.24, 2.95, 8.6], [1.24, 6.23, 8.61], [3.69, 7.59, 9.16], [3.69, 1.59, 9.16], [3.74, 4.59, 9.19], [0.04, 9.17, 10.04], [0.01, 6.11, 10.07], [0.01, 3.07, 10.07], [0.9, 4.59, 10.96], [0.94, 1.61, 11.0], [0.94, 7.57, 11.0], [3.28, 6.2, 11.48], [3.28, 2.98, 11.48], [3.24, 0.0, 11.52], [2.35, 4.59, 12.42], [2.35, 1.54, 12.42], [2.35, 7.64, 12.42], [1.46, 0.0, 13.32], [1.4, 2.98, 13.37], [1.4, 6.19, 13.37], [3.76, 7.57, 13.82], [3.76, 1.6, 13.82], [3.81, 4.59, 13.88], [0.0, 0.0, 14.77], [0.0, 6.13, 14.77], [0.0, 3.05, 14.77], [0.9, 4.59, 15.67], [0.95, 1.6, 15.72], [0.95, 7.57, 15.72], [3.3, 6.19, 16.18], [3.3, 2.98, 16.18], [3.25, 0.0, 16.23], [2.35, 4.59, 17.13], [2.35, 1.54, 17.13], [2.35, 7.64, 17.13], [1.46, 0.0, 18.02], [1.4, 2.98, 18.08], [1.4, 6.19, 18.08], [3.76, 7.57, 18.53], [3.76, 1.6, 18.53], [3.81, 4.59, 18.58], [0.0, 0.0, 19.48], [0.0, 6.13, 19.48], [0.0, 3.05, 19.48], [0.88, 4.59, 20.4], [0.93, 1.6, 20.46], [0.93, 7.57, 20.46], [3.3, 6.2, 20.94], [3.3, 2.98, 20.94], [3.26, 9.18, 20.98], [2.37, 4.59, 21.83], [2.35, 1.52, 21.82], [2.35, 7.66, 21.83], [1.39, 9.17, 22.74], [1.33, 3.01, 22.75], [1.33, 6.16, 22.75], [3.57, 7.54, 23.35], [3.57, 1.64, 23.35], [3.56, 4.59, 23.51], [4.69, 9.17, 24.28], [0.08, 6.12, 24.12], [0.07, 3.06, 24.11], [0.72, 4.59, 25.13], [0.49, 1.71, 25.28], [0.5, 7.47, 25.29], [1.66, 0.02, 50.96], [4.02, 2.32, 50.28], [1.65, 0.04, 47.7], [4.0, 2.32, 47.01], [4.01, 0.03, 44.52], [1.66, 2.33, 43.85], [4.01, 0.03, 41.26], [1.66, 2.32, 40.58], [1.66, 0.03, 38.08], [4.01, 2.33, 37.41], [1.66, 0.03, 34.81], [4.02, 2.32, 34.14], [4.04, 0.03, 31.58], [1.67, 2.32, 31.11], [3.99, 0.03, 28.4], [1.52, 2.3, 27.68], [1.66, 4.61, 50.96], [4.02, 6.91, 50.28], [1.65, 4.63, 47.7], [4.0, 6.91, 47.01], [4.01, 4.61, 44.52], [1.66, 6.91, 43.85], [4.01, 4.62, 41.26], [1.66, 6.91, 40.58], [1.66, 4.61, 38.08], [4.01, 6.91, 37.41], [1.66, 4.62, 34.81], [4.02, 6.91, 34.14], [4.04, 4.61, 31.55], [1.67, 6.92, 31.12], [3.98, 4.62, 28.39], [1.52, 6.93, 27.69]], "relaxed_positions_A": [[2.82, 6.27, 6.64], [2.83, 2.91, 6.65], [3.13, 9.18, 6.78], [2.35, 4.59, 7.62], [2.46, 1.53, 7.75], [2.46, 7.65, 7.75], [1.21, 9.17, 8.37], [1.24, 2.95, 8.6], [1.24, 6.23, 8.61], [3.69, 7.59, 9.16], [3.69, 1.59, 9.16], [3.74, 4.59, 9.19], [0.04, 9.17, 10.04], [0.01, 6.11, 10.07], [0.01, 3.07, 10.07], [0.9, 4.59, 10.96], [0.94, 1.61, 11.0], [0.94, 7.57, 11.0], [3.28, 6.2, 11.48], [3.28, 2.98, 11.48], [3.24, 0.0, 11.52], [2.35, 4.59, 12.42], [2.35, 1.54, 12.42], [2.35, 7.64, 12.42], [1.46, 0.0, 13.32], [1.4, 2.98, 13.37], [1.4, 6.19, 13.37], [3.76, 7.57, 13.82], [3.76, 1.6, 13.82], [3.81, 4.59, 13.88], [0.0, 0.0, 14.77], [0.0, 6.13, 14.77], [0.0, 3.05, 14.77], [0.9, 4.59, 15.67], [0.95, 1.6, 15.72], [0.95, 7.57, 15.72], [3.3, 6.19, 16.18], [3.3, 2.98, 16.18], [3.25, 0.0, 16.23], [2.35, 4.59, 17.13], [2.35, 1.54, 17.13], [2.35, 7.64, 17.13], [1.46, 0.0, 18.02], [1.4, 2.98, 18.08], [1.4, 6.19, 18.08], [3.76, 7.57, 18.53], [3.76, 1.6, 18.53], [3.81, 4.59, 18.58], [0.0, 0.0, 19.48], [0.0, 6.13, 19.48], [0.0, 3.05, 19.48], [0.89, 4.59, 20.38], [0.94, 1.61, 20.42], [0.94, 7.57, 20.42], [3.3, 6.2, 20.91], [3.3, 2.98, 20.91], [3.25, 9.18, 20.96], [2.37, 4.59, 21.85], [2.35, 1.52, 21.84], [2.35, 7.66, 21.84], [1.37, 9.18, 22.7], [1.3, 3.0, 22.73], [1.3, 6.18, 22.73], [3.56, 7.54, 23.32], [3.56, 1.64, 23.32], [3.54, 4.59, 23.52], [4.69, 9.18, 24.28], [0.08, 6.11, 24.15], [0.08, 3.06, 24.14], [0.81, 4.59, 25.09], [0.51, 1.68, 25.24], [0.51, 7.49, 25.25], [1.73, 0.02, 51.0], [4.08, 2.32, 50.32], [1.72, 0.04, 47.74], [4.07, 2.32, 47.05], [4.08, 0.02, 44.57], [1.73, 2.32, 43.89], [4.08, 0.03, 41.3], [1.73, 2.32, 40.63], [1.73, 0.02, 38.12], [4.08, 2.32, 37.45], [1.73, 0.03, 34.85], [4.09, 2.32, 34.18], [4.08, 0.03, 31.7], [1.74, 2.32, 31.05], [4.16, 0.03, 28.42], [1.73, 2.31, 27.76], [1.73, 4.61, 51.0], [4.08, 6.9, 50.32], [1.72, 4.62, 47.74], [4.07, 6.91, 47.05], [4.08, 4.61, 44.57], [1.73, 6.91, 43.89], [4.08, 4.62, 41.3], [1.73, 6.91, 40.63], [1.73, 4.61, 38.12], [4.08, 6.91, 37.45], [1.73, 4.62, 34.85], [4.09, 6.91, 34.18], [4.08, 4.62, 31.69], [1.74, 6.91, 31.06], [4.16, 4.62, 28.42], [1.72, 6.92, 27.76]], "largest_force_eV_per_A": 0.064}, "notes_on_the_results": {"warnings": ["In r²SCAN's narrower gaps the two crystals' bands overlap, so charge that passes between them may make the offsets too small."]}, "run_times": ["structure search with the learned potential PET-MAD and D3 (104 atoms): 207 s on 16 vCPUs (AMD EPYC).", "r²SCAN+rVV10 potentials and edges of a bulk crystal in our DFT code, 2 runs (4 to 18 atoms): 4 to 7 s each on 16 vCPUs (AMD EPYC).", "HSE06 band edges of a bulk crystal in our DFT code, 2 runs (4 to 18 atoms): 8 to 15 s each on 16 vCPUs (AMD EPYC, Intel Xeon).", "r²SCAN+rVV10 relaxation of a slab in our DFT code, 3 runs (32 to 104 atoms): 39 to 835 s each on 16 vCPUs (AMD EPYC, Intel Xeon).", "r²SCAN+rVV10 single point of a slab in our DFT code, 3 runs (32 to 104 atoms): 15 to 94 s each on 16 vCPUs (AMD EPYC)."]}